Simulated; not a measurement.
{"material": "P6₃/mmc Ru(10-10) on P6₃/mmc InGaO₃(0001)", "family": "metals on semiconductors and insulators", "design": {"substrate": "InGaO3", "film": "Ru", "fit": 1}, "method": "One abrupt interface between two stoichiometric slabs in vacuum, at 0 K, with the film strained to the substrate. Indices are on the axes of each space group's standard setting. Each crystal was relaxed beforehand in r²SCAN+rVV10 in VASP. The learned potential PET-MAD ranked its faces and endings, and with D3 chose the arrangement, and but for magnetic metals and some other magnets set the film's thinning and inner displacements and each slab's far face, which DFT holds as they are. r²SCAN+rVV10 in our DFT code (PAW, 480 eV, dipole correction) relaxed up to 6 Å on each side of the interface, and the same atoms of each slab alone, for up to three pairs of endings. The values are those of the pair with the highest work of separation less the cost of its two cuts, which is the potential's less what the bare slabs gain in DFT. Band edges are those of the unstrained bulk crystals in HSE06, plus any spin–orbit shift from r²SCAN in VASP, lined up by the atoms' potentials in each slab's middle, and followed to the interface along any field there.", "check_against_measurements": {"summary": "The barriers were compared with published measurements on 249 pairs, whatever face was measured and with a pair's two barriers related by its measured gap, and were 0.45 eV off for electrons and 0.53 for holes (root mean square), with the largest misses on wide gaps. Their differences between two substrates under one metal beat predicting none, though for electrons only narrowly without the gaps of over 5 eV, but those between two metals on one substrate didn't: they were 0.44 eV off against 0.38, though 70% of those measured at 0.2 eV or more had the right sign. The works were compared with those of 62 pairs, mostly from liquid drops on ceramics or glass and then raised by 28% (the median by which the solid metals' calculated surface energies exceed their liquids' measured surface tensions), and were 0.76 J/m² too high on average, most of all on nitrides, SiC and diamond, and their differences were worse than predicting none (1.04 against 0.54 J/m²). The dipole is unchecked. Where two metals' barriers were calculated to differ by 0.65 eV or more, the measured difference was typically a third of that, so a ranking of metals is the calculation's, and may not hold in real contacts. The 25 electron barriers that were calculated at 0.6 eV or less, with 1.5 eV or more for holes, were 0.5 eV too low on average. About a fifth of the library was added after this comparison: most of its magnets, ordered alloys and semimetals, every crystal of over 24 atoms, and those with Pr, Nd or a noble gas. Eleven electron barriers with those metals, seven of them Cr's, were then 0.77 eV off, or 0.43 without Cr on BN, which was 2.2 eV too low. Three more were stopped unfinished.", "properties": {"electron barrier": {"bar": "missed, with an error in a change of substrate of 0.63 eV, against a bar of 0.40 and 1.31 for predicting no change", "least_change_taken_as_resolved": "0.65 eV"}, "hole barrier": {"bar": "missed, with an error in a change of substrate of 0.80 eV, against a bar of 0.40 and 1.71 for predicting no change", "least_change_taken_as_resolved": "0.8 eV"}}, "failed": {"a barrier's change between two metals on one substrate": "an error of 0.44 eV, against a bar of 0.40 and 0.38 for predicting no change", "work of separation": "an error in a change of 1.04 J/m², against a bar of 0.45 and 0.54 for predicting no change"}}, "known_limit": "Against measurements of liquid metals on crystals with a gap, this method's works of separation did worse than predicting no change. They are those of ideal, clean faces, and can be many times the measured ones, above all on diamond, SiC and nitrides.", "warnings": ["Nothing tests how far the two crystals would react in time, or whether this interface could be grown. Other faces, endings or oxygen contents can give very different values."], "caution": "Some of these results are doubtful; see the notes after them.", "substrate": {"formula": "InGaO3", "space_group": "P6_3/mmc", "lattice_lengths_A": [3.322, 3.322, 12.027], "face": "(0001)", "cells_in_the_ending": 2, "outer_planes_before_relaxing": "GaO, O₂ at 2.0 Å", "on_the_relaxed_bare_face": "each element's outermost atom lies at a depth of 0.0 Å for O, 0.7 Å for Ga and 3.5 Å for In", "hse06_gap_eV": 3.3, "r2scan_rvv10_gap_without_spin_orbit_coupling_eV": 2.19, "spin_orbit_coupling_included": true, "bare_ionisation_energy_eV": 8.01, "bare_electron_affinity_eV": 4.71}, "film": {"formula": "Ru", "space_group": "P6_3/mmc", "lattice_lengths_A": [2.699, 2.699, 4.267], "face": "(10-10)", "cells_in_the_ending": 1, "outer_planes_before_relaxing": "Ru, Ru at 0.8 Å, Ru at 2.3 Å", "note": "The lattice lengths are the unstrained crystal's, and the bare levels the strained film's.", "bare_work_function_eV": 4.86}, "fit": "7 cells of Ru(10-10) on 8 of InGaO₃(0001), with [1-211] along [41-50], in 76.4 Å² and 190 atoms; the film is strained by −0.5% and −4.7% in the plane and +1.8% along its normal", "values": {"electron_barrier_eV": 0.08, "hole_barrier_eV": 3.22, "work_of_separation_J_per_m2": 1.68, "shortest_distance_across_A": 1.94, "interface_dipole_eV": 0.07}, "standard_errors": {"electron_barrier_eV": 0.2, "hole_barrier_eV": 0.2, "interface_dipole_eV": 0.2}, "definitions": {"electron_barrier_eV": "The substrate's conduction edge less the Fermi level.", "hole_barrier_eV": "The Fermi level less the substrate's valence edge.", "work_of_separation_J_per_m2": "The energy to part the interface into two relaxed slabs, with the film still strained.", "shortest_distance_across_A": "The shortest distance between an atom of the substrate and one of the film.", "interface_dipole_eV": "How far joining raises the film's levels against the substrate's, from where a common vacuum level puts them.", "standard_errors": "Rough allowances for tied endings, a field in a slab, charge in r²SCAN's bands or a semimetal's gap on the k-mesh. They aren't statistical, and leave out the method's own error."}, "search": ["the learned potential PET-MAD, with D3's dispersion, relaxed 32 placings, and has a work of separation of 1.67 J/m² for this one", "InGaO₃(0001) is made neutral by a partly filled outer plane, and ends, before relaxing and in 2 cells of its face, in GaO, O₂ at 2.0 Å", "Ru ends, before relaxing and in one cell of its face, in Ru, Ru at 0.8 Å, Ru at 2.3 Å"], "other_endings": [], "bonding": "shortest distance across 1.94 Å (Ru–O, the film's atom first); contacts within 1.17 times their covalent radii and 0.7 Å of both atoms' shortest: Ru–O 9.2 per nm² at 1.94–2.19 Å, Ru–Ga 6.5 per nm² at 2.36–2.88 Å", "structure": {"cell_A": [[-8.304, 2.877, 0.0], [-1.661, -8.63, 0.0], [0.0, 0.0, 44.8]], "symbols": "Ga O O O In In O O Ga O Ga O O O In In O O Ga O Ga O O O In In O O O Ga Ga O O O In In O O Ga O Ga O O O In In O O Ga O Ga O O O In In O O O Ga Ga O O O In In O O Ga O Ga O O O In In O O Ga O Ga O O O In In O O O Ga Ga O O O In In O O Ga O Ga O O O In In O O Ga O Ga O O O In In O O O Ga Ru Ru Ru Ru Ru Ru Ru Ru Ru Ru Ru Ru Ru Ru Ru Ru Ru Ru Ru Ru Ru Ru Ru Ru Ru Ru Ru Ru Ru Ru Ru Ru Ru Ru Ru Ru Ru Ru Ru Ru Ru Ru Ru Ru Ru Ru Ru Ru Ru Ru Ru Ru Ru Ru Ru Ru Ru Ru Ru Ru Ru Ru Ru Ru Ru Ru Ru Ru Ru Ru", "substrate_atoms": 120, "positions_from_the_learned_potential_A": [[-4.61, 1.17, 7.74], [-7.04, -5.99, 7.04], [-5.02, -4.82, 9.61], [-4.94, 0.98, 9.53], [-3.36, -5.78, 10.56], [-6.61, -5.73, 10.72], [-6.65, -3.84, 11.73], [-6.63, 1.92, 11.65], [-6.64, -3.84, 13.64], [-3.32, -5.75, 13.64], [-6.64, 1.92, 13.64], [-6.64, -5.75, 13.64], [-6.64, -3.84, 15.6], [-6.64, 1.92, 15.6], [-3.32, -5.75, 16.65], [-6.64, -5.75, 16.65], [-4.98, -4.79, 17.7], [-4.98, 0.96, 17.7], [-4.98, -4.79, 19.66], [-3.32, -5.75, 19.66], [-4.98, 0.96, 19.66], [-6.64, -5.75, 19.66], [-5.0, -4.82, 21.54], [-4.99, 0.91, 21.66], [-3.29, -5.74, 22.51], [-6.67, -5.76, 22.54], [-6.37, -3.99, 23.81], [-6.62, 1.92, 23.83], [-3.58, -5.73, 25.9], [-6.6, 1.71, 25.66], [-2.95, -1.71, 7.74], [-3.72, -0.23, 7.04], [-3.36, -7.69, 9.61], [-3.28, -1.89, 9.53], [-0.04, -0.02, 10.56], [-3.29, 0.02, 10.72], [-4.99, -6.72, 11.73], [-4.97, -0.95, 11.65], [-4.98, -6.71, 13.64], [0.0, 0.0, 13.64], [-4.98, -0.96, 13.64], [-3.32, 0.0, 13.64], [-4.98, -6.71, 15.6], [-4.98, -0.96, 15.6], [0.0, 0.0, 16.65], [-3.32, 0.0, 16.65], [-3.32, -7.67, 17.7], [-3.32, -1.92, 17.7], [-3.32, -7.67, 19.66], [0.0, 0.0, 19.66], [-3.32, -1.92, 19.66], [-3.32, 0.0, 19.66], [-3.29, -7.65, 21.63], [-3.29, -1.93, 21.61], [-0.05, -0.02, 22.79], [-3.28, 0.02, 22.66], [-5.01, -6.48, 23.74], [-4.95, -1.0, 23.69], [-2.12, -8.4, 26.04], [-4.86, -0.89, 25.48], [-7.93, -4.58, 7.74], [-8.7, -3.11, 7.04], [-6.69, -1.94, 9.61], [-8.26, -4.77, 9.53], [-5.02, -2.9, 10.56], [-8.27, -2.86, 10.72], [-8.31, -0.96, 11.73], [-1.65, -6.7, 11.65], [-8.3, -0.96, 13.64], [-4.98, -2.88, 13.64], [-1.66, -6.71, 13.64], [-8.3, -2.88, 13.64], [-8.3, -0.96, 15.6], [-1.66, -6.71, 15.6], [-4.98, -2.88, 16.65], [-8.3, -2.88, 16.65], [-6.64, -1.92, 17.7], [-8.3, -4.79, 17.7], [-6.64, -1.92, 19.66], [-4.98, -2.88, 19.66], [-8.3, -4.79, 19.66], [-8.3, -2.88, 19.66], [-6.65, -1.95, 21.63], [-8.36, -4.76, 21.71], [-4.97, -2.89, 22.47], [-8.28, -2.86, 22.76], [-8.34, -0.99, 23.69], [-1.63, -6.65, 23.89], [-5.21, -3.88, 26.47], [-1.85, -6.46, 25.74], [-1.29, -4.58, 7.74], [-2.06, -3.11, 7.04], [-8.35, 0.94, 9.61], [-1.62, -4.77, 9.53], [-6.69, -0.02, 10.56], [-1.63, -2.86, 10.72], [-1.67, -0.96, 11.73], [-3.31, -3.83, 11.65], [-1.66, -0.96, 13.64], [-6.64, 0.0, 13.64], [-3.32, -3.84, 13.64], [-1.66, -2.88, 13.64], [-1.66, -0.96, 15.6], [-3.32, -3.84, 15.6], [-6.64, 0.0, 16.65], [-1.66, -2.88, 16.65], [-8.3, 0.96, 17.7], [-1.66, -4.79, 17.7], [-8.3, 0.96, 19.66], [-6.64, 0.0, 19.66], [-1.66, -4.79, 19.66], [-1.66, -2.88, 19.66], [-8.27, 1.01, 21.64], [-1.65, -4.78, 21.63], [-6.72, -0.04, 22.69], [-1.66, -2.86, 22.77], [-1.73, -0.94, 23.7], [-3.52, -3.92, 23.73], [-6.65, -0.15, 25.7], [-4.86, -4.82, 24.78], [-2.15, -6.55, 37.76], [-1.56, -0.18, 37.02], [-3.46, -6.76, 35.49], [-2.87, -0.39, 34.69], [-2.16, -6.55, 33.11], [-1.56, -0.18, 32.31], [-3.46, -6.75, 30.75], [-2.86, -0.39, 30.02], [-2.14, -6.54, 28.46], [-1.57, -0.19, 27.58], [-2.63, -2.44, 37.76], [-3.7, -4.7, 37.02], [-3.94, -2.65, 35.49], [-5.0, -4.91, 34.69], [-2.63, -2.44, 33.11], [-3.7, -4.7, 32.3], [-3.95, -2.65, 30.73], [-5.0, -4.91, 29.93], [-2.61, -2.43, 28.42], [-3.67, -4.67, 27.59], [-7.85, -3.27, 37.76], [-8.92, -5.53, 37.02], [-9.16, -3.47, 35.49], [-0.26, 0.02, 34.69], [-7.85, -3.26, 33.11], [-8.92, -5.52, 32.31], [-9.16, -3.47, 30.74], [-0.28, 0.02, 29.95], [-7.84, -3.25, 28.39], [-8.88, -5.48, 27.49], [-8.32, 0.84, 37.76], [-1.09, -4.29, 37.02], [-1.33, -2.24, 35.49], [-2.4, -4.5, 34.69], [-8.33, 0.85, 33.11], [-1.09, -4.29, 32.32], [-1.33, -2.25, 30.75], [-2.4, -4.49, 29.93], [-8.34, 0.84, 28.41], [-1.09, -4.31, 27.64], [-5.24, -2.86, 37.76], [-6.31, -5.12, 37.02], [-6.55, -3.06, 35.49], [-7.61, -5.32, 34.69], [-5.24, -2.85, 33.11], [-6.31, -5.11, 32.3], [-6.55, -3.06, 30.71], [-7.63, -5.32, 29.94], [-5.25, -2.85, 28.38], [-6.33, -5.15, 27.64], [-5.71, 1.25, 37.76], [-6.78, -1.01, 37.02], [-7.02, 1.05, 35.49], [-8.09, -1.21, 34.69], [-5.72, 1.26, 33.11], [-6.79, -1.01, 32.3], [-7.03, 1.05, 30.73], [-8.09, -1.21, 29.93], [-5.71, 1.28, 28.41], [-6.8, -0.95, 27.57], [-4.76, -6.96, 37.76], [-4.17, -0.6, 37.02], [-4.41, 1.46, 35.49], [-5.48, -0.8, 34.69], [-4.77, -6.96, 33.11], [-4.19, -0.59, 32.31], [-4.42, 1.46, 30.73], [-5.49, -0.81, 29.92], [-4.74, -7.0, 28.44], [-4.11, -0.57, 27.7]], "relaxed_positions_A": [[-4.61, 1.17, 7.74], [-7.04, -5.99, 7.04], [-5.02, -4.82, 9.61], [-4.94, 0.98, 9.53], [-3.36, -5.78, 10.56], [-6.61, -5.73, 10.72], [-6.65, -3.84, 11.73], [-6.63, 1.92, 11.65], [-6.64, -3.84, 13.64], [-3.32, -5.75, 13.64], [-6.64, 1.92, 13.64], [-6.64, -5.75, 13.64], [-6.64, -3.84, 15.6], [-6.64, 1.92, 15.6], [-3.32, -5.75, 16.65], [-6.64, -5.75, 16.65], [-4.98, -4.79, 17.7], [-4.98, 0.96, 17.7], [-4.98, -4.79, 19.66], [-3.32, -5.75, 19.66], [-4.98, 0.96, 19.66], [-6.64, -5.75, 19.66], [-4.99, -4.82, 21.52], [-5.0, 0.91, 21.64], [-3.28, -5.74, 22.51], [-6.68, -5.76, 22.53], [-6.38, -3.98, 23.78], [-6.6, 1.92, 23.83], [-3.64, -5.74, 25.86], [-6.48, 1.71, 25.69], [-2.95, -1.71, 7.74], [-3.72, -0.23, 7.04], [-3.36, -7.69, 9.61], [-3.28, -1.89, 9.53], [-0.04, -0.02, 10.56], [-3.29, 0.02, 10.72], [-4.99, -6.72, 11.73], [-4.97, -0.95, 11.65], [-4.98, -6.71, 13.64], [0.0, 0.0, 13.64], [-4.98, -0.96, 13.64], [-3.32, 0.0, 13.64], [-4.98, -6.71, 15.6], [-4.98, -0.96, 15.6], [0.0, 0.0, 16.65], [-3.32, 0.0, 16.65], [-3.32, -7.67, 17.7], [-3.32, -1.92, 17.7], [-3.32, -7.67, 19.66], [0.0, 0.0, 19.66], [-3.32, -1.92, 19.66], [-3.32, 0.0, 19.66], [-3.29, -7.66, 21.62], [-3.29, -1.92, 21.59], [-0.04, -0.01, 22.82], [-3.28, 0.03, 22.68], [-5.02, -6.49, 23.7], [-4.94, -1.01, 23.67], [-2.11, -8.3, 26.04], [-4.86, -1.0, 25.49], [-7.93, -4.58, 7.74], [-8.7, -3.11, 7.04], [-6.69, -1.94, 9.61], [-8.26, -4.77, 9.53], [-5.02, -2.9, 10.56], [-8.27, -2.86, 10.72], [-8.31, -0.96, 11.73], [-1.65, -6.7, 11.65], [-8.3, -0.96, 13.64], [-4.98, -2.88, 13.64], [-1.66, -6.71, 13.64], [-8.3, -2.88, 13.64], [-8.3, -0.96, 15.6], [-1.66, -6.71, 15.6], [-4.98, -2.88, 16.65], [-8.3, -2.88, 16.65], [-6.64, -1.92, 17.7], [-8.3, -4.79, 17.7], [-6.64, -1.92, 19.66], [-4.98, -2.88, 19.66], [-8.3, -4.79, 19.66], [-8.3, -2.88, 19.66], [-6.66, -1.94, 21.61], [-8.36, -4.76, 21.69], [-4.97, -2.88, 22.45], [-8.28, -2.86, 22.77], [-8.34, -0.99, 23.69], [-1.64, -6.63, 23.87], [-5.23, -3.84, 26.42], [-1.87, -6.37, 25.75], [-1.29, -4.58, 7.74], [-2.06, -3.11, 7.04], [-8.35, 0.94, 9.61], [-1.62, -4.77, 9.53], [-6.69, -0.02, 10.56], [-1.63, -2.86, 10.72], [-1.67, -0.96, 11.73], [-3.31, -3.83, 11.65], [-1.66, -0.96, 13.64], [-6.64, 0.0, 13.64], [-3.32, -3.84, 13.64], [-1.66, -2.88, 13.64], [-1.66, -0.96, 15.6], [-3.32, -3.84, 15.6], [-6.64, 0.0, 16.65], [-1.66, -2.88, 16.65], [-8.3, 0.96, 17.7], [-1.66, -4.79, 17.7], [-8.3, 0.96, 19.66], [-6.64, 0.0, 19.66], [-1.66, -4.79, 19.66], [-1.66, -2.88, 19.66], [-8.27, 1.01, 21.63], [-1.65, -4.78, 21.61], [-6.72, -0.03, 22.72], [-1.66, -2.86, 22.78], [-1.72, -0.95, 23.7], [-3.52, -3.91, 23.71], [-6.6, -0.16, 25.69], [-4.88, -4.8, 24.77], [-2.16, -6.56, 37.78], [-1.56, -0.19, 37.05], [-3.46, -6.77, 35.52], [-2.87, -0.4, 34.71], [-2.16, -6.56, 33.14], [-1.56, -0.19, 32.32], [-3.46, -6.76, 30.75], [-2.87, -0.4, 30.03], [-2.16, -6.55, 28.48], [-1.56, -0.17, 27.55], [-2.63, -2.45, 37.78], [-3.7, -4.71, 37.05], [-3.94, -2.66, 35.52], [-5.01, -4.92, 34.71], [-2.64, -2.45, 33.14], [-3.7, -4.7, 32.31], [-3.95, -2.65, 30.73], [-5.01, -4.92, 29.94], [-2.61, -2.43, 28.41], [-3.7, -4.69, 27.58], [-7.85, -3.28, 37.78], [-8.92, -5.54, 37.05], [-9.16, -3.48, 35.52], [-0.26, 0.01, 34.71], [-7.85, -3.27, 33.14], [-8.92, -5.53, 32.32], [-9.16, -3.48, 30.75], [-0.28, 0.01, 29.96], [-7.85, -3.24, 28.4], [-8.92, -5.53, 27.52], [-8.32, 0.83, 37.78], [-1.09, -4.3, 37.05], [-1.33, -2.25, 35.52], [-2.4, -4.51, 34.71], [-8.33, 0.84, 33.14], [-1.09, -4.3, 32.34], [-1.32, -2.25, 30.75], [-2.4, -4.49, 29.94], [-8.36, 0.81, 28.43], [-1.11, -4.33, 27.6], [-5.24, -2.86, 37.78], [-6.31, -5.12, 37.05], [-6.55, -3.07, 35.52], [-7.62, -5.33, 34.71], [-5.24, -2.86, 33.14], [-6.31, -5.12, 32.32], [-6.56, -3.08, 30.72], [-7.62, -5.32, 29.94], [-5.27, -2.87, 28.38], [-6.33, -5.15, 27.6], [-5.71, 1.24, 37.78], [-6.78, -1.02, 37.05], [-7.02, 1.04, 35.52], [-8.09, -1.22, 34.71], [-5.72, 1.25, 33.14], [-6.79, -1.02, 32.31], [-7.02, 1.05, 30.74], [-8.09, -1.22, 29.97], [-5.72, 1.26, 28.44], [-6.81, -0.97, 27.55], [-4.77, -6.97, 37.78], [-4.17, -0.6, 37.05], [-4.41, 1.45, 35.52], [-5.48, -0.81, 34.71], [-4.77, -6.97, 33.14], [-4.19, -0.61, 32.32], [-4.42, 1.46, 30.75], [-5.5, -0.83, 29.93], [-4.76, -7.01, 28.45], [-4.12, -0.6, 27.7]], "largest_force_eV_per_A": 0.074}, "notes_on_the_results": {"warnings": ["InGaO₃'s bare levels, and so the dipole, are those of its partly filled plane, and may be far from a real surface's. So may the line-up, where the crystals hardly bond.", "The Fermi level has reached r²SCAN's own conduction band, whose carriers hold it back, so the barriers are less sure. The edges are read just behind the relaxed atoms.", "The joined cell has rearranged, moving an atom of Ga in InGaO₃ by 2.0 Å, and another search could end elsewhere.", "The crystals have begun to react or mix, and the values include that. These atoms have lost at least half of their shortest bonds to their own crystal, and are bonded to the other: 2 O of InGaO₃ (from Ga to Ru)."]}, "run_times": ["structure search with the learned potential PET-MAD and D3 (190 atoms): 527 s on 16 vCPUs (AMD EPYC).", "r²SCAN+rVV10 potentials and edges of a bulk crystal in our DFT code (10 atoms): 6 s on 16 vCPUs (AMD EPYC).", "HSE06 band edges of a bulk crystal in our DFT code (10 atoms): 8 s on 16 vCPUs (AMD EPYC).", "r²SCAN+rVV10 relaxation of a slab in our DFT code, 3 runs (70 to 190 atoms): 89 to 917 s each on 16 vCPUs (Intel Xeon).", "r²SCAN+rVV10 single point of a slab in our DFT code (190 atoms): 380 s on 60 vCPUs (Intel Xeon).", "r²SCAN+rVV10 single point of a slab in our DFT code, 2 runs (70 to 120 atoms): 108 to 137 s each on 16 vCPUs (Intel Xeon)."]}